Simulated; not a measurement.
{"material": "Fm-3m Ni(111) on P-3m1 CaMg₂As₂(0001)", "family": "metals on semiconductors and insulators", "design": {"substrate": "CaMg2As2", "film": "Ni", "fit": 1}, "method": "One abrupt interface between two stoichiometric slabs in vacuum, at 0 K, with the film strained to the substrate. Indices are on the axes of each space group's standard setting. Each crystal was relaxed beforehand in r²SCAN+rVV10 in VASP. The learned potential PET-MAD ranked its faces and endings, and with D3 chose the arrangement, and but for magnetic metals and some other magnets set the film's thinning and inner displacements and each slab's far face, which DFT holds as they are. r²SCAN+rVV10 in our DFT code (PAW, 480 eV, dipole correction) relaxed up to 6 Å on each side of the interface, and the same atoms of each slab alone, for up to three pairs of endings. The values are those of the pair with the highest work of separation less the cost of its two cuts, which is the potential's less what the bare slabs gain in DFT. Band edges are those of the unstrained bulk crystals in HSE06, plus any spin–orbit shift from r²SCAN in VASP, lined up by the atoms' potentials in each slab's middle, and followed to the interface along any field there.", "check_against_measurements": {"summary": "The barriers were compared with published measurements on 249 pairs, whatever face was measured and with a pair's two barriers related by its measured gap, and were 0.45 eV off for electrons and 0.53 for holes (root mean square), with the largest misses on wide gaps. Their differences between two substrates under one metal beat predicting none, though for electrons only narrowly without the gaps of over 5 eV, but those between two metals on one substrate didn't: they were 0.44 eV off against 0.38, though 70% of those measured at 0.2 eV or more had the right sign. The works were compared with those of 62 pairs, mostly from liquid drops on ceramics or glass and then raised by 28% (the median by which the solid metals' calculated surface energies exceed their liquids' measured surface tensions), and were 0.76 J/m² too high on average, most of all on nitrides, SiC and diamond, and their differences were worse than predicting none (1.04 against 0.54 J/m²). The dipole is unchecked. Where two metals' barriers were calculated to differ by 0.65 eV or more, the measured difference was typically a third of that, so a ranking of metals is the calculation's, and may not hold in real contacts. The 25 electron barriers that were calculated at 0.6 eV or less, with 1.5 eV or more for holes, were 0.5 eV too low on average. About a fifth of the library was added after this comparison: most of its magnets, ordered alloys and semimetals, every crystal of over 24 atoms, and those with Pr, Nd or a noble gas. Eleven electron barriers with those metals, seven of them Cr's, were then 0.77 eV off, or 0.43 without Cr on BN, which was 2.2 eV too low. Three more were stopped unfinished.", "properties": {"electron barrier": {"bar": "missed, with an error in a change of substrate of 0.63 eV, against a bar of 0.40 and 1.31 for predicting no change", "least_change_taken_as_resolved": "0.65 eV"}, "hole barrier": {"bar": "missed, with an error in a change of substrate of 0.80 eV, against a bar of 0.40 and 1.71 for predicting no change", "least_change_taken_as_resolved": "0.8 eV"}}, "failed": {"a barrier's change between two metals on one substrate": "an error of 0.44 eV, against a bar of 0.40 and 0.38 for predicting no change", "work of separation": "an error in a change of 1.04 J/m², against a bar of 0.45 and 0.54 for predicting no change"}}, "known_limit": "Against measurements of liquid metals on crystals with a gap, this method's works of separation did worse than predicting no change. They are those of ideal, clean faces, and can be many times the measured ones, above all on diamond, SiC and nitrides.", "warnings": ["Nothing tests how far the two crystals would react in time, or whether this interface could be grown. Other faces, endings or oxygen contents can give very different values."], "substrate": {"formula": "CaMg2As2", "space_group": "P-3m1", "lattice_lengths_A": [4.335, 4.335, 7.099], "face": "(0001)", "cells_in_the_ending": 1, "outer_planes_before_relaxing": "Mg, As at 0.8 Å, Ca at 2.6 Å", "on_the_relaxed_bare_face": "each element's outermost atom lies at a depth of 0.0 Å for Mg, 0.6 Å for As and 2.5 Å for Ca", "hse06_gap_eV": 1.84, "r2scan_rvv10_gap_without_spin_orbit_coupling_eV": 1.64, "spin_orbit_coupling_included": true, "bare_ionisation_energy_eV": 3.95, "bare_electron_affinity_eV": 2.11}, "film": {"formula": "Ni", "space_group": "Fm-3m", "lattice_lengths_A": [3.469, 3.469, 3.469], "face": "(111)", "cells_in_the_ending": 1, "outer_planes_before_relaxing": "Ni, Ni at 2.0 Å", "note": "The lattice lengths are the unstrained crystal's, and the bare levels the strained film's.", "bare_work_function_eV": 4.88}, "fit": "3 cells of Ni(111) on 1 of CaMg₂As₂(0001), with [11-2] along [11-20], in 16.3 Å² and 33 atoms; the film is strained by +2.0% and +2.0% in the plane and −2.2% along its normal", "values": {"electron_barrier_eV": 0.46, "hole_barrier_eV": 1.38, "work_of_separation_J_per_m2": 1.57, "shortest_distance_across_A": 2.51, "interface_dipole_eV": 2.3}, "standard_errors": {}, "definitions": {"electron_barrier_eV": "The substrate's conduction edge less the Fermi level.", "hole_barrier_eV": "The Fermi level less the substrate's valence edge.", "work_of_separation_J_per_m2": "The energy to part the interface into two relaxed slabs, with the film still strained.", "shortest_distance_across_A": "The shortest distance between an atom of the substrate and one of the film.", "interface_dipole_eV": "How far joining raises the film's levels against the substrate's, from where a common vacuum level puts them."}, "search": ["the learned potential PET-MAD, with D3's dispersion, relaxed 32 placings, and has a work of separation of 2.03 J/m² for this one", "CaMg₂As₂ ends, before relaxing and in one cell of its face, in Mg, As at 0.8 Å, Ca at 2.6 Å", "in the search, ferromagnetic Ni kept its bulk's structure throughout"], "other_endings": [], "bonding": "shortest distance across 2.51 Å (Ni–Mg, the film's atom first); contacts within 1.17 times their covalent radii and 0.7 Å of both atoms' shortest: Ni–Mg 18.4 per nm² at 2.51–2.52 Å, Ni–As 18.4 per nm² at 2.81–2.82 Å", "structure": {"cell_A": [[4.335, 0.0, 0.0], [-2.168, 3.755, 0.0], [0.0, 0.0, 44.8]], "symbols": "Mg As Ca As Mg Mg As Ca As Mg Mg As Ca As Mg Ni Ni Ni Ni Ni Ni Ni Ni Ni Ni Ni Ni Ni Ni Ni Ni Ni Ni", "substrate_atoms": 15, "positions_from_the_learned_potential_A": [[2.16, 1.26, 7.17], [-0.0, 2.51, 7.79], [0.0, 0.0, 9.62], [2.17, 1.25, 11.37], [0.0, 2.5, 12.19], [2.17, 1.25, 14.09], [0.0, 2.5, 14.91], [0.0, 0.0, 16.69], [2.17, 1.25, 18.47], [0.0, 2.5, 19.29], [2.17, 1.25, 21.19], [-0.0, 2.5, 22.05], [2.16, 3.75, 23.7], [2.17, 1.25, 25.67], [-0.0, 2.5, 25.82], [-0.01, 2.51, 37.63], [0.72, 1.26, 35.68], [1.44, 2.51, 33.72], [-0.01, 2.51, 31.76], [0.72, 1.26, 29.8], [1.44, 2.51, 27.84], [4.33, 0.0, 37.63], [2.88, 2.51, 35.68], [1.44, 0.0, 33.72], [4.33, 0.0, 31.76], [2.88, 2.51, 29.8], [1.44, 0.0, 27.84], [2.16, 1.26, 37.63], [2.88, 0.0, 35.68], [3.61, 1.26, 33.72], [2.16, 1.26, 31.76], [2.88, 0.0, 29.8], [3.61, 1.26, 27.84]], "relaxed_positions_A": [[2.16, 1.26, 7.17], [-0.0, 2.51, 7.79], [0.0, 0.0, 9.62], [2.17, 1.25, 11.37], [0.0, 2.5, 12.19], [2.17, 1.25, 14.09], [0.0, 2.5, 14.91], [0.0, 0.0, 16.69], [2.17, 1.25, 18.47], [0.0, 2.5, 19.29], [2.17, 1.25, 21.19], [-0.0, 2.5, 21.98], [2.17, 3.75, 23.68], [2.17, 1.25, 25.47], [-0.0, 2.5, 25.88], [-0.0, 2.52, 37.73], [0.72, 1.27, 35.77], [1.44, 2.52, 33.81], [-0.0, 2.51, 31.84], [0.68, 1.26, 29.86], [1.47, 2.49, 27.91], [4.33, 0.02, 37.73], [2.89, 2.52, 35.77], [1.44, 0.02, 33.81], [4.33, 0.01, 31.83], [2.9, 2.53, 29.86], [1.43, 0.04, 27.91], [2.17, 1.27, 37.73], [2.89, 0.02, 35.77], [3.61, 1.27, 33.81], [2.16, 1.26, 31.82], [2.89, -0.03, 29.86], [3.57, 1.23, 27.9]], "largest_force_eV_per_A": 0.031}, "run_times": ["structure search with the learned potential PET-MAD and D3 (33 atoms): 58 s on 16 vCPUs (Intel Xeon).", "r²SCAN+rVV10 potentials and edges of a bulk crystal in our DFT code (5 atoms): 8 s on 16 vCPUs (AMD EPYC).", "HSE06 band edges of a bulk crystal in our DFT code (5 atoms): 8 s on 16 vCPUs (AMD EPYC).", "r²SCAN+rVV10 relaxation of a slab in our DFT code, 3 runs (15 to 33 atoms): 16 to 253 s each on 16 vCPUs (Intel Xeon).", "r²SCAN+rVV10 single point of a slab in our DFT code, 3 runs (15 to 33 atoms): 38 to 316 s each on 16 vCPUs (Intel Xeon)."]}